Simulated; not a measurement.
{"series": "Adsorption of the hydrides of Si, P, S and Cl on fluorinated monoclinic ZrO₂(-111), with 18.0 F per nm²", "what_changes": "the element", "about": "These values are gathered from the members' own records, and the series may have further members that aren't given here. A pair of members is compared in the methods that have both. The methods disagree on it if two put it in opposite orders, each by more than any stated margin, and it's otherwise too close to tell if one is within that margin. Signs are counted likewise. A percentage is null where the mean size is within the margin. Agreement between methods doesn't show that they're right.", "quantities": [{"quantity": "adsorption energy, in eV", "methods_and_checks": ["Plane-wave PAW DFT, with one adsorbate in a periodic slab's cell. A learned potential proposed the poses, r²SCAN+rVV10 relaxed the best, and the other functionals took its lowest structure, which they relaxed again on metals and left as it was elsewhere, so another form may be lower in them. Each value is for the lowest structure found in which the adsorbate stays whole, counted from the clean slab and the free adsorbate, and is negative for binding. A member that reacted in every start, or in effect in its lowest structure, is missing. Reactions weren't searched for and no barrier was calculated, so a member with no remark on a lower product may be only metastable too. Members can also differ in their cell, as each one's coverage shows, and unlike surfaces in their slab's thickness and in how fully they're ended."], "members": [{"member": "SiH4", "note": "0.8 per nm²; H partly bonded to the surface's Zr at 2.45 Å; counted from a metastable form of the clean slab; its class is unchecked against measurements", "r²SCAN+rVV10": -0.31, "rev-vdW-DF2": -0.23, "RPBE-D3": -0.18, "HSE06-D3": -0.38, "ωB97M-V": -0.34}, {"member": "PH3", "note": "0.8 per nm²; P bonded to the surface's Zr at 2.97 Å, with 1 Zr–F bond of the slab opened; counted from a metastable form of the clean slab; its class is unchecked against measurements", "r²SCAN+rVV10": -0.65, "rev-vdW-DF2": -0.55, "RPBE-D3": -0.44, "HSE06-D3": -0.81, "ωB97M-V": -0.65}, {"member": "H2S", "note": "0.8 per nm²; S bonded to the surface's Zr at 2.97 Å, with 1 Zr–F bond of the slab opened; counted from a metastable form of the clean slab; its class is unchecked against measurements", "r²SCAN+rVV10": -0.64, "rev-vdW-DF2": -0.54, "RPBE-D3": -0.41, "HSE06-D3": -0.74, "ωB97M-V": -0.63}, {"member": "HCl", "note": "0.8 per nm²; Cl bonded to the surface's Zr at 3.04 Å, hydrogen-bonded, with 1 Zr–F bond of the slab opened; counted from a metastable form of the clean slab; its class is unchecked against measurements", "r²SCAN+rVV10": -0.39, "rev-vdW-DF2": -0.31, "RPBE-D3": -0.18, "HSE06-D3": -0.45, "ωB97M-V": -0.38}], "agreement": {"margin": 0.05, "all methods": {"on_each_member's_sign": {"agree": 4, "disagree": 0}, "on_each_pair's_order": {"agree": 4, "disagree": 0, "too_close_to_tell": 2}}, "rev-vdW-DF2 against r²SCAN+rVV10": {"on_each_member's_sign": {"agree": 4, "disagree": 0}, "on_each_pair's_order": {"agree": 5, "disagree": 0, "too_close_to_tell": 1}, "mean_difference": 0.09, "mean_absolute_difference_as_percent_of_the_mean_size": 18.1, "mean_absolute_difference_in_changes_between_members_as_percent_of_their_mean_size": 6.3}, "RPBE-D3 against r²SCAN+rVV10": {"on_each_member's_sign": {"agree": 4, "disagree": 0}, "on_each_pair's_order": {"agree": 4, "disagree": 0, "too_close_to_tell": 2}, "mean_difference": 0.195, "mean_absolute_difference_as_percent_of_the_mean_size": 39.2, "mean_absolute_difference_in_changes_between_members_as_percent_of_their_mean_size": 23.6}, "HSE06-D3 against r²SCAN+rVV10": {"on_each_member's_sign": {"agree": 4, "disagree": 0}, "on_each_pair's_order": {"agree": 5, "disagree": 0, "too_close_to_tell": 1}, "mean_difference": -0.0975, "mean_absolute_difference_as_percent_of_the_mean_size": 19.6, "mean_absolute_difference_in_changes_between_members_as_percent_of_their_mean_size": 26.0}, "ωB97M-V against r²SCAN+rVV10": {"on_each_member's_sign": {"agree": 4, "disagree": 0}, "on_each_pair's_order": {"agree": 4, "disagree": 0, "too_close_to_tell": 2}, "mean_difference": -0.0025, "mean_absolute_difference_as_percent_of_the_mean_size": 2.5, "mean_absolute_difference_in_changes_between_members_as_percent_of_their_mean_size": 10.2}}}]}